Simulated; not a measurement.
{"property": "segregation of a dopant, solute or vacancy to a planar fault", "host": "Nb", "host_structure": "bcc", "fault": "coherent twin boundary on (1 1 2)", "guest": "a vacancy of Nb", "series": ["Guests on sites of Nb at the coherent twin boundary on (1 1 2) in bcc Nb"], "definition": "A segregation energy is that of the cell with the guest at a site, less that with it at the reference, 8.8 Å from the fault's middle. A negative one means that the fault binds the guest. The crystal is mirrored across the boundary. As the clean fault relaxed, its two sides moved 0.5 Å sideways from the ideal structure's.", "method": "r²SCAN, with plane waves and PAW, in a fixed periodic cell of 156 sites, in which the faults lie 18 Å apart and the guest 9.3 Å from its images. The learned potential PET-MAD, which knows no charge, relaxed 15 starts, with the guest or its neighbours pushed off each site. r²SCAN relaxed every atom, from each ideal site, keeping each start's symmetry, with each grain's centre held sideways. The plane waves faded out smoothly about a cutoff of 330 eV, with Gaussian smearing of 0.2 eV, and energies are taken to zero width. It was relaxed on 4×4×1 k-points, and its energy is on 7×6×2 (generalised). The DFT code's search for lower electronic states ran on each final structure, on the coarser mesh, and included magnetic ones. PBEsol and RPBE repeated the main sites as single points on r²SCAN's structures, at 300 and 300 eV. The structures were scaled by 0.991 for PBEsol and 1.008 for RPBE, which brings the pure host to that functional's own volume. There is no spin–orbit coupling, and no vibration or temperature. Neighbours are listed out to 3.49 Å, or to 1.22 times the nearest one's distance if that is more.", "known_errors": "These segregation energies haven't been checked against measurements. Wider or longer cells, or denser k-meshes, moved the energies of ten substitutional solutes in nonmagnetic elemental metals by 0.005 eV (5%) on average, and at most by 0.02. Larger cells weren't tried in compounds. A search with three times the starts and no symmetry changed one of 13 cases drawn at random, none of them an interstitial, by over 0.01 eV. That was Ni in TiN, by 0.06, which can leave its site in several directions. A metal's expansion is an estimate, corrected by the finer mesh's stress and a guessed stiffness, and can differ by 0.05 Å from its relaxed structure's.", "segregation_energy_on_the_site_nearest_the_fault's_middle_eV": {"r2SCAN": -0.117, "PBEsol": -0.144, "RPBE": -0.121}, "agreement": "The methods agree on the sign. They span 0.027, or 21% of their mean size.", "lowest_site_near_the_fault": {"height_ang": -2.06, "segregation_energy_eV": {"r2SCAN": -0.326, "PBEsol": -0.329, "RPBE": -0.322}}, "sites": [{"height_ang": -0.68, "segregation_energy_eV": {"r2SCAN": -0.117, "PBEsol": -0.144, "RPBE": -0.121}, "r2SCAN": {"without_the_guest": {"neighbours_ang": "1 Nb at 2.805, 2 Nb at 2.842, 2 Nb at 2.861, 1 Nb at 2.908, 4 Nb at 3.060, 1 Nb at 3.242, 2 Nb at 3.380", "bader_charge_e": 0.01}, "neighbours_ang": "1 Nb at 2.567, 1 Nb at 2.611, 2 Nb at 2.703, 1 Nb at 2.774, 1 Nb at 2.803, 2 Nb at 3.018, 2 Nb at 3.068, 1 Nb at 3.252, 2 Nb at 3.486", "segregation_on_the_coarser_mesh_eV": -0.089}}, {"height_ang": -2.06, "segregation_energy_eV": {"r2SCAN": -0.326, "PBEsol": -0.329, "RPBE": -0.322}, "r2SCAN": {"without_the_guest": {"neighbours_ang": "1 Nb at 2.805, 1 Nb at 2.829, 4 Nb at 2.844, 2 Nb at 2.861, 1 Nb at 3.287, 2 Nb at 3.299, 2 Nb at 3.380", "bader_charge_e": -0.03}, "neighbours_ang": "1 Nb at 2.649, 1 Nb at 2.680, 1 Nb at 2.687, 2 Nb at 2.731, 1 Nb at 2.741, 2 Nb at 2.771, 1 Nb at 3.316, 2 Nb at 3.339, 2 Nb at 3.474", "segregation_on_the_coarser_mesh_eV": -0.303}}, {"height_ang": -3.38, "segregation_energy_eV": {"r2SCAN": 0.124}, "r2SCAN": {"without_the_guest": {"neighbours_ang": "2 Nb at 2.846, 1 Nb at 2.851, 2 Nb at 2.861, 2 Nb at 2.866, 1 Nb at 2.908, 1 Nb at 3.242, 2 Nb at 3.289, 2 Nb at 3.299, 1 Nb at 3.320", "bader_charge_e": 0.02}, "neighbours_ang": "1 Nb at 2.678, 2 Nb at 2.738, 1 Nb at 2.757, 3 Nb at 2.763, 1 Nb at 2.774, 1 Nb at 3.294, 4 Nb at 3.337, 1 Nb at 3.385", "segregation_on_the_coarser_mesh_eV": 0.15}}, {"height_ang": -7.44, "segregation_energy_eV": {"r2SCAN": -0.022}, "r2SCAN": {"without_the_guest": {"neighbours_ang": "5 Nb at 2.859, 3 Nb at 2.866, 1 Nb at 3.295, 4 Nb at 3.304, 1 Nb at 3.319", "bader_charge_e": 0.0}, "neighbours_ang": "1 Nb at 2.682, 1 Nb at 2.721, 3 Nb at 2.742, 3 Nb at 2.746, 1 Nb at 3.339, 1 Nb at 3.352, 2 Nb at 3.365, 2 Nb at 3.370", "segregation_on_the_coarser_mesh_eV": -0.018}}, {"height_ang": -8.78, "role": "the reference", "stands_at_eV": 0.0, "r2SCAN": {"without_the_guest": {"neighbours_ang": "8 Nb at 2.861, 6 Nb at 3.305", "bader_charge_e": 0.0}, "neighbours_ang": "2 Nb at 2.683, 4 Nb at 2.739, 2 Nb at 2.751, 2 Nb at 3.350, 4 Nb at 3.369"}}], "relaxation_volume_at_the_reference_from_the_cell's_pressure_r2SCAN_ang3": -8.1, "clean_fault_r2SCAN": {"energy_mJ_per_m2": 239, "expansion_along_the_normal_ang": 0.03, "volume_for_each_site_ang3": 18.06}, "perfect_crystal_r2SCAN": {"space_group": "Im-3m (229)", "unstrained_cell_to_which_the_indices_refer": {"a_ang": 3.304, "b_ang": 3.304, "c_ang": 3.304, "alpha": 90.0, "beta": 90.0, "gamma": 90.0}, "bulk_modulus_at_fixed_shape_and_sites_GPa": 174}, "structures_r2SCAN": {"about": "The atoms are those nearest the guest, in Å from it, with z along the fault's normal.", "cell_ang": [[0.0, -9.344, 0.0], [8.583, 4.672, 0.0], [0.0, 0.0, 35.13]], "at_a_height_of_-0.68_ang": ["Nb -0.435 0.000 2.530", "Nb 2.611 0.000 0.002", "Nb 0.746 -2.237 -1.322", "Nb 0.746 2.237 -1.322", "Nb -2.773 0.000 -0.056", "Nb -1.082 0.000 -2.586", "Nb -1.425 2.319 1.305", "Nb -1.425 -2.319 1.305", "Nb 1.465 -2.334 1.348", "Nb 1.465 2.334 1.348", "Nb 1.793 0.000 -2.714", "Nb -2.101 2.416 -1.380", "Nb -2.101 -2.416 -1.380", "Nb 2.399 0.000 2.776", "Nb -3.377 0.000 2.656", "Nb 3.628 -2.314 -1.351", "Nb 3.628 2.314 -1.351", "Nb -0.108 -2.332 -3.997", "Nb -0.108 2.332 -3.997", "Nb 0.381 -2.293 4.016", "Nb 0.381 2.293 4.016", "Nb -0.046 -4.672 -0.014", "Nb -3.945 0.000 -2.690", "Nb -4.277 2.329 1.330", "Nb -4.277 -2.329 1.330", "Nb -2.448 2.289 4.014", "Nb -2.448 -2.289 4.014"], "at_the_reference": ["Nb 0.887 0.000 2.532", "Nb -0.887 0.000 -2.532", "Nb 0.916 -2.242 -1.279", "Nb -0.916 2.242 1.279", "Nb 0.916 2.242 -1.279", "Nb -0.916 -2.242 1.279", "Nb 2.751 0.000 -0.005", "Nb -2.751 0.000 0.005", "Nb 1.942 0.000 -2.729", "Nb -1.942 0.000 2.729", "Nb 1.947 -2.391 1.357", "Nb -1.947 2.391 -1.357", "Nb 1.947 2.391 1.357", "Nb -1.947 -2.391 -1.357", "Nb -0.007 -2.331 4.003", "Nb 0.007 -2.331 -4.003", "Nb 3.789 0.000 2.667", "Nb -0.007 2.331 4.003", "Nb 0.007 2.331 -4.003", "Nb -3.789 0.000 -2.667", "Nb -3.790 2.352 1.322", "Nb 3.790 -2.352 -1.322", "Nb -3.790 -2.352 1.322", "Nb 3.790 2.352 -1.322", "Nb 0.000 4.672 0.000"]}, "run_times": ["r²SCAN relaxation of the perfect crystal, in the DFT code (1 atoms): 10 s on 8 vCPUs (AMD EPYC).", "a search of a boundary's structures on the learned potential PET-MAD (26 atoms): 52 s on 16 vCPUs (AMD EPYC).", "r²SCAN relaxation of a fault, with single points of it and of the perfect crystal, in the DFT code (26 atoms): 2,596 s on 16 vCPUs (Intel Xeon).", "a search of a guest's sites and forms on the learned potential PET-MAD (156 atoms): 36 s on 16 vCPUs (AMD EPYC).", "r²SCAN runs of the wide cell without a guest, in the DFT code, 2 runs (156 atoms): 241 to 1,792 s each on 16 vCPUs (AMD EPYC, AMD EPYC 9755).", "r²SCAN relaxation and single point of a guest at one site, in the DFT code, 5 runs (155 atoms): 1,008 to 2,979 s each on 32 vCPUs (AMD EPYC 9755, Intel Xeon).", "PBEsol search for the perfect crystal's volume, in the DFT code (1 atoms): 4 s on 8 vCPUs (AMD EPYC).", "PBEsol single points on r²SCAN's structures, in the DFT code, 3 runs (155 atoms): 915 to 1,046 s each on 16 vCPUs (AMD EPYC 9755, Intel Xeon, Intel Xeon 6975P-C).", "RPBE search for the perfect crystal's volume, in the DFT code (1 atoms): 4 s on 8 vCPUs (AMD EPYC).", "RPBE single points on r²SCAN's structures, in the DFT code, 3 runs (155 atoms): 1,041 to 1,197 s each on 16 vCPUs (AMD EPYC 9755, Intel Xeon 6975P-C)."]}